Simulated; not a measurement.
{"property": "how strain changes a point defect's energies", "host": "zinc-blende AlAs", "formula": "AlAs", "defect": "C on a site of As paired with Te on a site of As", "symbol": "C_As–Te_As", "method": "Plane-wave PAW DFT, in a supercell of 256 sites with one k-point away from Γ, Gaussian smearing of 0.01 eV and no symmetry, at 0 K and without vibrations, dispersion or spin–orbit coupling. Each charge starts from its own lowest site, structure and spin, which a search of many sites, rebonded shapes and random moves had found in r²SCAN and HSE06, without strain and with an older build. HSE06 relaxed the atoms to 0.005 eV/Å without strain, and to 0.01 at each strain of the series. DD-r²SCAN and r²SCAN each moved the atoms again, without strain. Each method has its own lattice and elastic constants, and its cutoff's middle is 390 eV in HSE06, 450 eV in DD-r²SCAN and 450 eV in r²SCAN. DD-r²SCAN is a dielectric-dependent global hybrid on r²SCAN, whose 12.1% of exact exchange is the inverse of r²SCAN's optical permittivity. G₀W₀ gives only the slope of the host's gap, on r²SCAN's orbitals and lattice and among 6×6×6 k-points. Each relaxed cell was searched for lower electronic states. A strained one starts from the unstrained structure and magnetic order, so another form may come lower under strain. Dipoles come from the stress less the perfect supercell's, averaged over the defect's own symmetry.", "known_error": "Against measurements, and as a share of their mean size, HSE06 missed the volumes of 12 dopants in Si, Ge, GaAs and diamond by 20% on average, the pressure shifts of 16 levels in Si, Ge, GaAs and InP by 19%, and the traceless dipoles of 6 defects in Si and diamond by 26%, with every clear sign right. Most of those levels' shifts are largely the band's own. No other host was checked, and so no oxide or nitride.", "definitions": "Strain and stress are positive in tension. The conventional cell's a lies along x and its b in the plane of x and y, and tensors are listed as xx, yy, zz, yz, xz and xy. The elastic dipole is minus the formation energy's slope in the strain, with the atoms' chemical potentials fixed. The relaxation volume is that energy's slope in the pressure, where 1 Å³ is 6.24 meV/GPa. It's the crystal's change of volume at a fixed number of sites. An atom's listed neighbours are only its nearest, and may leave out bonds that are over about a tenth longer. Under biaxial strain the crystal is a film on the named plane with a free face, and under uniaxial stress a bar along the named direction with free sides, both by linear elasticity. Slopes are for the printed orientation under each equivalent plane or direction. The series takes at each sign the one that lowers the energy most, as if the defect could turn.", "notes": [], "host_crystal": {"space_group": "F-43m", "a_b_c_Å": {"HSE06": [5.683, 5.683, 5.683], "DD-r²SCAN": [5.668, 5.668, 5.668], "r²SCAN": [5.679, 5.679, 5.679]}, "volume_per_atom_Å3": {"HSE06": 22.94, "DD-r²SCAN": 22.76, "r²SCAN": 22.89}, "bulk_modulus_GPa": {"HSE06": 76, "DD-r²SCAN": 78, "r²SCAN": 76}, "elastic_constants_in_HSE06_GPa": {"C11": 116, "C12": 55, "C44": 57}, "band_gap_eV": {"HSE06": 2.09, "DD-r²SCAN": 2.34, "r²SCAN": 1.81}, "gap_under_pressure_meV_per_GPa": {"HSE06": -21.4, "DD-r²SCAN": -18.2, "r²SCAN": -19.6, "G₀W₀": -13.2}}, "states": [{"charge": 0, "net_spin_μB": 0, "structure_in_HSE06": {"point_group_within_0.04_Å": "m", "in_words": "One C has 4 Al at 1.99 to 2.02 Å, and lies on a site of As, which in the perfect crystal has 4 neighbours at a mean 2.46 Å. One Te has 4 Al at 2.67 to 2.77 Å, and lies on a site of As, which in the perfect crystal has 4 neighbours at a mean 2.46 Å. The host's other largest moves are Al by 0.55 Å, Al by 0.45 Å, Al by 0.45 Å and Al by 0.39 Å.", "nearest_atoms_Å": ["C 0.01 1.41 -1.41", "Te -0.01 -1.41 1.41", "Al -1.27 0.33 -0.33", "Al -1.15 2.58 -2.58", "Al 1.16 2.56 -0.22", "Al 1.16 0.22 -2.56", "Al 1.56 -2.98 -0.08", "Al 1.56 0.08 2.98", "Al -1.52 -2.98 2.98"]}, "Bader_charges_and_volumes_in_HSE06": "C -2.90 e and 27.1 Å³; Te -1.46 e and 42.9 Å³; the perfect host's Al +2.07 e and 7.4 Å³; the perfect host's As -2.07 e and 38.5 Å³", "elastic_dipole_eV": {"HSE06": [-9.4, -8.7, -8.7, -0.7, 0.1, -0.1], "DD-r²SCAN": [-9.2, -8.5, -8.5, -0.8, 0.1, -0.1], "r²SCAN": [-8.9, -8.3, -8.3, -0.7, 0.1, -0.1]}, "relaxation_volume_Å3": {"HSE06": -19.0, "DD-r²SCAN": -18.0, "r²SCAN": -18.0}, "slopes_of_the_formation_energy": {"meV_per_%_of_biaxial_strain": {"(0 0 1), (0 1 0)": {"HSE06": 98, "DD-r²SCAN": 96, "r²SCAN": 94}, "(1 0 0)": {"HSE06": 85, "DD-r²SCAN": 83, "r²SCAN": 80}}, "meV_per_%_of_strain_under_uniaxial_stress": {"[1 1 0], [1 0 -1], [0 1 1]": {"HSE06": 49, "DD-r²SCAN": 48, "r²SCAN": 47}, "[1 -1 0], [1 0 1]": {"HSE06": 47, "DD-r²SCAN": 47, "r²SCAN": 45}, "[0 1 -1]": {"HSE06": 34, "DD-r²SCAN": 33, "r²SCAN": 32}}}}], "agreement_of_the_methods": "Each of the defect's volumes and slopes has 3 methods. Of the 6 that aren't close to zero, they agree on every sign, and their range is a median 5% of the largest size.", "series_in_HSE06": {"hydrostatic_pressure": {"volume_change_%": [-1.5, 0.0, 1.5], "pressure_GPa": [1.17, 0.0, -1.1], "band_gap_eV": [2.066, 2.091, 2.114], "charge_0": {"change_in_formation_energy_meV": [-138, 0, 132], "mean_distance_from_C_to_its_4_nearest_Al_Å": [2.003, 2.013, 2.022], "mean_distance_from_Te_to_its_4_nearest_Al_Å": [2.688, 2.702, 2.716]}}, "biaxial_strain_on_(0 0 1)_unless_another_is_named": {"strain_%": [-2.0, -1.0, 0.0, 1.0, 2.0], "stress_GPa": [-2.53, -1.23, 0.0, 1.15, 2.24], "volume_change_per_unit_strain": 1.05, "band_gap_eV": [1.918, 2.006, 2.091, 1.98, 1.877], "charge_0": {"plane": ["(0 0 1)", "(0 0 1)", null, "(1 0 0)", "(1 0 0)"], "change_in_formation_energy_meV": [-204, -100, 0, 84, 164], "mean_distance_from_C_to_its_4_nearest_Al_Å": [1.998, 2.005, 2.013, 2.019, 2.025], "mean_distance_from_Te_to_its_4_nearest_Al_Å": [2.685, 2.693, 2.702, 2.713, 2.725]}}, "uniaxial_stress_along_[1 1 0]_unless_another_is_named": {"strain_%": [-1.0, 0.0, 1.0], "stress_GPa": [-1.19, 0.0, 1.14], "volume_change_per_unit_strain": 0.51, "band_gap_eV": [2.005, 2.091, 2.03], "charge_0": {"direction": ["[1 1 0]", null, "[0 1 -1]"], "change_in_formation_energy_meV": [-50, 0, 33], "mean_distance_from_C_to_its_4_nearest_Al_Å": [2.009, 2.013, 2.015], "mean_distance_from_Te_to_its_4_nearest_Al_Å": [2.698, 2.702, 2.709]}}}, "run_times": ["HSE06 relaxation and search for lower states of the perfect supercell, in the DFT code (256 atoms): 62 s on one H200.", "HSE06 relaxation and search for lower states, in the DFT code (256 atoms): 95 s on one H100.", "HSE06 relaxations and searches for lower states under strain of the perfect supercell, in the DFT code, 3 runs (256 atoms): 112 to 215 s each on one H200.", "HSE06 relaxations and searches for lower states under strain of the perfect supercell, in the DFT code, 2 runs (256 atoms): 128 to 234 s each on one H100.", "HSE06 relaxations and searches for lower states under strain, in the DFT code (256 atoms): 526 s on one H100.", "DD-r²SCAN relaxation and search for lower states of the perfect supercell, in the DFT code (256 atoms): 93 s on one H100.", "DD-r²SCAN relaxation and search for lower states, in the DFT code (256 atoms): 95 s on one H100.", "r²SCAN relaxation and search for lower states of the perfect supercell, in the DFT code (256 atoms): 180 s on 32 vCPUs (AMD EPYC).", "r²SCAN relaxation and search for lower states, in the DFT code (256 atoms): 373 s on 32 vCPUs (Intel Xeon 6975P-C)."]}